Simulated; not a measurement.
{"property": "segregation of a dopant, solute or vacancy to a planar fault", "host": "GaP", "host_structure": "zinc-blende", "fault": "coherent twin boundary on (1 1 1)", "guest": "As on a site of Ga, neutral", "series": ["Guests on sites of Ga at the coherent twin boundary on (1 1 1) in zinc-blende GaP"], "definition": "A segregation energy is that of the cell with the guest at a site, less that with it at the reference, 8.3 Å from the fault's middle. A negative one means that the fault binds the guest. The twin is a rotated one, which keeps the crystal's polarity. The record is for this charge alone, which needn't be the stable one.", "method": "r²SCAN in VASP 6.6.1, with plane waves and PAW, in a fixed periodic cell of 288 sites, in which the faults lie 19 Å apart and the guest 13.4 Å from its images. The learned potential PET-MAD, which knows no charge, relaxed 24 starts, with the guest or its neighbours pushed off each site. r²SCAN relaxed every atom, from each ideal site, and from six pushes of the guest or a neighbour, shaken and without symmetry. It took the PAW files P, Ga and As, and our own optimiser moved the atoms. Any Bader charges are critic2's, on VASP's grid, and any moments are within the PAW spheres. The plane waves had a cutoff of 350 eV, with Gaussian smearing of 0.01 eV, and energies are taken to zero width. The k-mesh was 2×2×1, shifted off Γ. Each final structure was run with and without spin, unless it had closed shells and a gap of over 0.4 eV, and the lower state kept. HSE06 and PBEsol repeated the main sites as single points on r²SCAN's structures, at 350 and 350 eV. The structures were scaled by 1.001 for PBEsol, which brings the pure host to that functional's own volume. HSE06 began from r²SCAN's spin, at the one k-point (¼, ¼, ¼) and with a coarser grid for the orbitals, and its energies add r²SCAN's change from those to its own mesh and grid. There is no spin–orbit coupling, and no vibration or temperature. Neighbours are listed out to 2.89 Å, or to 1.22 times the nearest one's distance if that is more. The clean fault's and the perfect crystal's values are from smaller cells, with their own meshes and cutoffs.", "known_errors": "No segregation energy has been checked against a measurement. Wider or longer cells moved ten guests' energies by 0.003 eV (3%) on average, and at most by 0.019. A search with about three times the starts, and harder shakes, changed one of 32 cases drawn at random by over 0.01 eV: an interstitial H, by 0.08. None of those guests had a lone pair. Any checks and tests that are quoted were made in another program, our DFT code, on like cells. On 33 cases in semiconductors, the two programs' segregation energies differed on average by 0.005 eV (2%) in r²SCAN and 0.004 (2%) in HSE06, and at most by 0.04 of 1.5 eV.", "segregation_energy_on_the_site_nearest_the_fault's_middle_eV": {"r2SCAN": -0.053, "HSE06": -0.049, "PBEsol": -0.051}, "agreement": "The methods agree on the sign. They span 0.004, or 8% of their mean size.", "lowest_site_near_the_fault": {"height_ang": 1.98, "segregation_energy_eV": {"r2SCAN": -0.139, "HSE06": -0.129, "PBEsol": -0.137}}, "sites": [{"height_ang": -1.19, "segregation_energy_eV": {"r2SCAN": -0.053, "HSE06": -0.049, "PBEsol": -0.051}, "r2SCAN": {"without_the_guest": {"stacking": "hexagonal", "neighbours_ang": "3 P at 2.369, 1 P at 2.378"}, "neighbours_ang": "2 P at 2.502, 1 P at 2.506, 1 P at 2.539", "move_off_the_site_ang": 0.0, "bader_charge_e": 0.4, "gap_on_a_mesh_that_misses_the_band_edges_eV": 0.98}}, {"height_ang": 1.98, "segregation_energy_eV": {"r2SCAN": -0.139, "HSE06": -0.129, "PBEsol": -0.137}, "r2SCAN": {"without_the_guest": {"stacking": "cubic", "neighbours_ang": "4 P at 2.368"}, "neighbours_ang": "1 P at 2.492, 3 P at 2.514", "move_off_the_site_ang": 0.03, "bader_charge_e": 0.4, "gap_on_a_mesh_that_misses_the_band_edges_eV": 1.08}}, {"height_ang": -4.35, "segregation_energy_eV": {"r2SCAN": 0.007}, "r2SCAN": {"without_the_guest": {"stacking": "cubic", "neighbours_ang": "4 P at 2.367"}, "neighbours_ang": "3 P at 2.506, 1 P at 2.515", "move_off_the_site_ang": 0.0, "bader_charge_e": 0.4, "gap_on_a_mesh_that_misses_the_band_edges_eV": 0.98}}, {"height_ang": 5.13, "segregation_energy_eV": {"r2SCAN": 0.003}, "r2SCAN": {"without_the_guest": {"stacking": "cubic", "neighbours_ang": "4 P at 2.367"}, "neighbours_ang": "3 P at 2.506, 1 P at 2.524", "move_off_the_site_ang": 0.01, "bader_charge_e": 0.4, "gap_on_a_mesh_that_misses_the_band_edges_eV": 0.99}}, {"height_ang": -7.5, "segregation_energy_eV": {"r2SCAN": 0.0}, "r2SCAN": {"without_the_guest": {"stacking": "cubic", "neighbours_ang": "4 P at 2.367"}, "neighbours_ang": "3 P at 2.507, 1 P at 2.522", "move_off_the_site_ang": 0.01, "bader_charge_e": 0.4, "gap_on_a_mesh_that_misses_the_band_edges_eV": 0.99}}, {"height_ang": 8.29, "role": "the reference", "stands_at_eV": 0.0, "r2SCAN": {"without_the_guest": {"stacking": "cubic", "neighbours_ang": "4 P at 2.367"}, "neighbours_ang": "3 P at 2.506, 1 P at 2.523", "move_off_the_site_ang": 0.01, "bader_charge_e": 0.4, "gap_on_a_mesh_that_misses_the_band_edges_eV": 0.99}}], "change_in_the_fault's_energy_for_each_percent_of_those_sites_mJ_per_m2": {"about": "It's an estimate for dilute guests spread at random, with no segregation. One part sums the energies on the 4 atomic planes of Ga nearest the fault, and is uncertain by about 0.2, from the reference alone. The other is from the fault's own stress, as each per cent changes the lattice by +0.073%, taken as alike along all axes.", "r2SCAN": -2.0, "its_parts": {"from_the_sites": -2.3, "from_the_lattice": 0.3}}, "relaxation_volume_at_the_reference_from_the_cell's_pressure_r2SCAN_ang3": 9.0, "clean_fault_r2SCAN": {"energy_mJ_per_m2": 20.4, "expansion_along_the_normal_ang": 0.013, "volume_for_each_site_ang3": 20.43}, "perfect_crystal_r2SCAN": {"space_group": "F-43m (216)", "unstrained_cell_to_which_the_indices_refer": {"a_ang": 5.466, "b_ang": 5.466, "c_ang": 5.466, "alpha": 90.0, "beta": 90.0, "gamma": 90.0}, "bulk_modulus_at_fixed_shape_and_sites_GPa": 91, "unstrained_gap_on_its_own_denser_mesh_eV": 1.9}, "structures_r2SCAN": {"about": "The atoms are those nearest the guest, in Å from it, with z along the fault's normal.", "cell_ang": [[11.596, -6.695, 0.0], [0.0, 13.39, 0.0], [0.0, 0.0, 37.899]], "at_a_height_of_-1.19_ang": ["As 0.000 0.000 0.000", "P 2.042 1.174 -0.840", "P 0.004 -2.358 -0.840", "P -2.044 1.180 -0.844", "P 0.006 -0.002 2.539", "Ga 1.949 3.373 0.002", "Ga -1.947 -3.375 0.002", "Ga -3.896 -0.003 0.001", "Ga -1.946 3.376 0.001", "Ga 3.900 -0.004 0.003", "Ga 1.953 -3.377 0.003", "Ga 1.949 1.122 -3.194", "Ga 0.002 -2.250 -3.194", "Ga -1.947 1.124 -3.196", "Ga -1.949 1.125 3.194", "Ga 0.003 -2.258 3.196", "Ga 1.957 1.127 3.196"], "at_the_reference": ["As 0.000 0.000 0.000", "P 2.041 1.179 -0.849", "P 0.000 -2.359 -0.850", "P -2.043 1.179 -0.849", "P 0.000 0.001 2.523", "Ga 1.943 3.374 -0.003", "Ga 3.893 -0.004 -0.003", "Ga -1.951 -3.370 -0.004", "Ga 1.950 -3.371 -0.004", "Ga -3.894 -0.004 -0.004", "Ga -1.945 3.374 -0.003", "Ga -1.952 -1.127 3.184", "Ga 1.953 -1.127 3.184", "Ga 0.000 2.256 3.185", "Ga 1.944 1.125 -3.200", "Ga -0.003 -2.247 -3.200", "Ga -1.950 1.125 -3.200"]}, "run_times": ["r²SCAN relaxation of the perfect crystal, in VASP (2 atoms): 101 s on 16 vCPUs (AMD EPYC).", "r²SCAN relaxation of a fault, with single points of it and of the perfect crystal, in VASP (24 atoms): 534 s on 32 vCPUs (AMD EPYC).", "a search of a guest's sites and forms on the learned potential PET-MAD (288 atoms): 107 s on 16 vCPUs (Intel Xeon).", "r²SCAN runs of the wide cell without a guest, in VASP, 2 runs (288 atoms): 974 to 5,786 s each on 32 vCPUs (AMD EPYC).", "r²SCAN relaxation and single point of a guest at one site, in VASP, 42 runs (288 atoms): 3,289 to 12,019 s each on 32 vCPUs (AMD EPYC, Intel Xeon).", "HSE06 single points on r²SCAN's structures, in VASP, 3 runs (288 atoms): 5,179 to 7,464 s each on 32 vCPUs (AMD EPYC).", "PBEsol search for the perfect crystal's volume, in VASP (2 atoms): 11 s on 16 vCPUs (AMD EPYC).", "PBEsol single points on r²SCAN's structures, in VASP, 3 runs (288 atoms): 412 to 659 s each on 32 vCPUs (AMD EPYC, Intel Xeon)."]}